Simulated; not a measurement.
{"material": "R-3c Ga₂O₃(0001) on Pnma GeS(100)", "family": "junctions of semiconductors and insulators", "design": {"substrate": "GeS", "film": "Ga2O3 R-3c", "fit": 1}, "method": "One abrupt interface between two stoichiometric slabs in vacuum, at 0 K, with the film strained to the substrate. Indices are on the axes of each space group's standard setting. Each crystal was relaxed beforehand in r²SCAN+rVV10 in VASP. The learned potential PET-MAD ranked its faces and endings, and with D3 chose the arrangement, and but for magnetic metals and some other magnets set the film's thinning and inner displacements and each slab's far face, which DFT holds as they are. r²SCAN+rVV10 in our DFT code (PAW, 480 eV, dipole correction) relaxed up to 6 Å on each side of the interface, and the same atoms of each slab alone, for up to three pairs of endings. The values are those of the pair with the highest work of separation less the cost of its two cuts, which is the potential's less what the bare slabs gain in DFT. Band edges are those of the unstrained bulk crystals in HSE06, plus any spin–orbit shift from r²SCAN in VASP, lined up by the atoms' potentials in each slab's middle, and followed to the interface along any field there.", "check_against_measurements": {"summary": "The valence offsets were compared with published measurements on 103 pairs, whatever face was measured, and the conduction offsets on 40, many of them derived from measured gaps. They were 0.91 and 0.93 eV off (root mean square). Half of the valence offsets were within 0.38 eV, but 19 missed by over 1 eV, and the worst by 3.9 eV. Sorted afterwards, those with a face that is said to be made neutral by a partly filled plane, or with a warning of a field, did no better than predicting no change, and those with a gap of over 6 eV were about 1.2 eV off. The work and the dipole are unchecked. About a fifth of the library was added after this comparison: most of its magnets, ordered alloys and semimetals, every crystal of over 24 atoms, and those with Pr, Nd or a noble gas.", "properties": {"valence offset": {"bar": "missed, with a mean error in a change of 0.92 eV, against a bar of 0.35 and 1.76 for predicting no change", "least_change_taken_as_resolved": "0.95 eV"}, "conduction offset": {"bar": "missed, with a mean error in a change of 0.70 eV, against a bar of 0.35 and 1.42 for predicting no change", "least_change_taken_as_resolved": "0.95 eV"}}}, "known_limit": "Our DFT code often warns that a k-mesh, which is shifted off Γ, lacks the crystal's symmetry. For 107 bulk crystals with that warning, the HSE06 gaps were within 0.1 eV of VASP's. Its effect on the slabs is untested.", "warnings": ["Nothing tests how far the two crystals would react in time, or whether this interface could be grown. Other faces, endings or oxygen contents can give very different values."], "caution": "Some of these results are doubtful; see the notes after them.", "substrate": {"formula": "GeS", "space_group": "Pnma", "lattice_lengths_A": [10.519, 3.602, 4.409], "face": "(100)", "cells_in_the_ending": 1, "outer_planes_before_relaxing": "GeS, GeS at 2.5 Å", "on_the_relaxed_bare_face": "each element's outermost atom lies at a depth of 0.0 Å for Ge and 0.3 Å for S", "hse06_gap_eV": 1.69, "r2scan_rvv10_gap_without_spin_orbit_coupling_eV": 1.3, "spin_orbit_coupling_included": true, "bare_ionisation_energy_eV": 5.16, "bare_electron_affinity_eV": 3.47}, "film": {"formula": "Ga2O3", "space_group": "R-3c", "lattice_lengths_A": [4.985, 4.985, 13.421], "face": "(0001)", "cells_in_the_ending": 1, "outer_planes_before_relaxing": "Ga, O₃ at 0.8 Å, Ga at 1.6 Å, Ga at 2.2 Å", "on_the_relaxed_bare_face": "each element's outermost atom lies at a depth of 0.0 Å for Ga and 0.1 Å for O", "note": "The lattice lengths are the unstrained crystal's, and the bare levels the strained film's.", "hse06_gap_eV": 4.63, "r2scan_rvv10_gap_without_spin_orbit_coupling_eV": 3.53, "spin_orbit_coupling_included": true, "bare_ionisation_energy_eV": 7.87, "bare_electron_affinity_eV": 3.24}, "fit": "3 cells of Ga₂O₃(0001) on 4 of GeS(100), with [1-100] along [021], in 63.5 Å² and 200 atoms; the film is strained by +2.1% and −3.7% in the plane and +0.8% along its normal", "values": {"valence_offset_eV": -2.52, "conduction_offset_eV": 0.42, "work_of_separation_J_per_m2": 0.76, "shortest_distance_across_A": 1.97, "interface_dipole_eV": 0.19, "alignment": "straddling (type I), with the lower conduction edge in GeS and the higher valence edge in GeS"}, "standard_errors": {}, "definitions": {"valence_offset_eV": "The film's valence edge less the substrate's.", "conduction_offset_eV": "The film's conduction edge less the substrate's.", "work_of_separation_J_per_m2": "The energy to part the interface into two relaxed slabs, with the film still strained.", "shortest_distance_across_A": "The shortest distance between an atom of the substrate and one of the film.", "interface_dipole_eV": "How far joining raises the film's levels against the substrate's, from where a common vacuum level puts them."}, "search": ["the learned potential PET-MAD, with D3's dispersion, relaxed 32 placings, and has a work of separation of 0.76 J/m² for this one", "GeS ends, before relaxing and in one cell of its face, in GeS, GeS at 2.5 Å", "Ga₂O₃ ends, before relaxing and in one cell of its face, in Ga, O₃ at 0.8 Å, Ga at 1.6 Å, Ga at 2.2 Å"], "other_endings": [], "bonding": "shortest distance across 1.97 Å (O–Ge, the film's atom first); contacts within 1.17 times their covalent radii and 0.7 Å of both atoms' shortest: O–Ge 4.7 per nm² at 1.97–2.02 Å, Ga–Ge 4.7 per nm² at 2.46–2.60 Å", "structure": {"cell_A": [[7.204, 4.409, 0.0], [-7.204, 4.409, 0.0], [0.0, 0.0, 56.0]], "symbols": "Ge S S Ge Ge S S Ge Ge S S Ge Ge S S Ge Ge S S Ge Ge S S Ge Ge S S Ge Ge S S Ge Ge S S Ge Ge S S Ge Ge S S Ge Ge S S Ge Ge S S Ge Ge S S Ge Ge S S Ge Ge S S Ge Ge S S Ge Ge S S Ge Ge S S Ge Ge S S Ge Ga O O O Ga Ga O O O Ga Ga O O O Ga Ga O O O Ga Ga O O O Ga Ga O O O Ga Ga O O O Ga Ga O O O Ga Ga O O O Ga Ga O O O Ga Ga O O O Ga Ga O O O Ga Ga O O O Ga Ga O O O Ga Ga O O O Ga Ga O O O Ga Ga O O O Ga Ga O O O Ga Ga O O O Ga Ga O O O Ga Ga O O O Ga Ga O O O Ga Ga O O O Ga Ga O O O Ga", "substrate_atoms": 80, "positions_from_the_learned_potential_A": [[-0.9, 7.06, 6.72], [4.5, 4.25, 7.03], [-0.9, 6.47, 9.06], [-2.7, 4.87, 9.36], [-0.9, 8.24, 12.08], [-2.7, 6.64, 12.38], [-0.9, 4.44, 14.45], [-2.7, 6.03, 14.74], [-0.9, 7.19, 17.34], [4.5, 4.38, 17.64], [-0.9, 6.58, 19.71], [-2.7, 4.99, 20.0], [-0.9, 8.24, 22.6], [-2.7, 6.64, 22.9], [-0.9, 4.44, 24.97], [-2.7, 6.03, 25.26], [-0.99, 7.11, 27.91], [4.51, 4.16, 28.44], [-0.87, 6.25, 30.31], [-2.7, 4.83, 30.43], [2.7, 2.65, 6.72], [0.9, 4.25, 7.03], [2.7, 2.06, 9.06], [-6.3, 4.87, 9.36], [2.7, 3.83, 12.08], [0.9, 2.24, 12.38], [-4.5, 4.44, 14.45], [0.9, 1.63, 14.74], [2.7, 2.78, 17.34], [0.9, 4.38, 17.64], [2.7, 2.17, 19.71], [0.9, 0.58, 20.0], [2.7, 3.83, 22.6], [0.9, 2.24, 22.9], [-4.5, 4.44, 24.97], [0.9, 1.63, 25.26], [2.83, 2.67, 27.91], [1.05, 4.29, 28.19], [2.71, 1.88, 30.36], [0.72, 0.58, 30.51], [2.7, 7.06, 6.72], [-6.3, 4.25, 7.03], [2.7, 6.47, 9.06], [0.9, 4.87, 9.36], [-4.5, 3.83, 12.08], [0.9, 6.64, 12.38], [2.7, 4.44, 14.45], [0.9, 6.03, 14.74], [-4.5, 2.78, 17.34], [-6.3, 4.38, 17.64], [2.7, 6.58, 19.71], [0.9, 4.99, 20.0], [-4.5, 3.83, 22.6], [0.9, 6.64, 22.9], [2.7, 4.44, 24.97], [0.9, 6.03, 25.26], [2.6, 7.03, 28.07], [-6.44, 4.32, 28.26], [2.46, 6.71, 30.35], [1.06, 4.88, 30.46], [-0.9, 2.65, 6.72], [-2.7, 4.25, 7.03], [-0.9, 2.06, 9.06], [4.51, 4.87, 9.36], [-0.9, 3.83, 12.08], [-2.7, 2.24, 12.38], [6.3, 4.44, 14.45], [4.5, 6.03, 14.74], [-0.9, 2.78, 17.34], [-2.7, 4.38, 17.64], [-0.9, 2.17, 19.71], [4.5, 4.99, 20.0], [-0.9, 3.83, 22.6], [-2.7, 2.24, 22.9], [6.3, 4.44, 24.97], [4.5, 6.03, 25.26], [-0.82, 2.63, 28.04], [-2.71, 4.2, 28.24], [-0.67, 2.39, 30.34], [4.56, 5.31, 31.97], [-2.51, 3.84, 49.28], [-4.26, 3.78, 49.12], [-1.65, 2.3, 49.12], [0.64, 1.03, 49.14], [-4.94, 5.3, 48.22], [2.25, 6.8, 47.88], [-5.71, 3.96, 46.9], [-3.48, 5.33, 46.86], [1.48, 2.27, 46.86], [-2.58, 3.84, 46.01], [-4.95, 5.37, 45.45], [-1.83, 5.22, 44.6], [-4.03, 3.88, 44.61], [-1.83, 2.54, 44.62], [2.26, 6.8, 43.77], [-2.57, 3.9, 43.19], [-3.29, 5.48, 42.36], [-3.5, 2.41, 42.35], [-5.7, 3.75, 42.34], [-4.98, 5.33, 41.51], [2.26, 6.84, 40.94], [2.97, 2.28, 40.09], [0.78, 0.94, 40.1], [-4.23, 4.01, 40.11], [-2.55, 3.86, 39.26], [-4.98, 5.37, 38.69], [-3.29, 2.55, 37.85], [-1.1, 3.9, 37.84], [-3.3, 5.24, 37.83], [2.22, 6.82, 37.04], [-2.55, 3.98, 36.43], [-4.2, 3.78, 35.54], [-1.64, 2.45, 35.6], [0.57, 1.09, 35.55], [-4.97, 5.37, 34.57], [2.26, 6.85, 34.25], [-5.59, 3.95, 33.36], [-3.46, 5.49, 33.37], [1.35, 2.28, 33.26], [-2.6, 4.02, 32.75], [-0.1, 8.25, 49.28], [5.34, 3.78, 49.12], [0.75, 6.71, 49.12], [3.04, 5.44, 49.14], [4.66, 5.3, 48.22], [-2.55, 6.8, 47.88], [3.89, 3.96, 46.9], [-1.08, 0.92, 46.86], [-3.32, 2.27, 46.86], [-0.17, 8.25, 46.01], [4.66, 5.37, 45.45], [0.57, 0.81, 44.6], [5.58, 3.88, 44.61], [0.57, 6.95, 44.62], [-2.55, 6.8, 43.77], [-0.17, 8.31, 43.19], [-0.89, 1.07, 42.36], [-1.1, 6.82, 42.35], [3.91, 3.75, 42.34], [4.63, 5.33, 41.51], [-2.55, 6.84, 40.94], [-1.83, 2.28, 40.09], [3.18, 5.35, 40.1], [5.38, 4.01, 40.11], [-0.15, 8.27, 39.26], [4.63, 5.37, 38.69], [-0.89, 6.97, 37.86], [-5.89, 3.9, 37.84], [-0.89, 0.83, 37.81], [-2.58, 6.82, 37.02], [-0.12, 8.33, 36.43], [5.37, 3.78, 35.59], [0.78, 6.84, 35.62], [3.0, 5.5, 35.59], [4.7, 5.36, 34.89], [-2.6, 6.92, 34.2], [3.76, 4.03, 33.22], [-1.16, 0.93, 33.33], [-3.27, 2.32, 33.18], [-0.07, 8.29, 32.74], [2.3, 3.84, 49.28], [0.54, 3.78, 49.12], [3.15, 2.3, 49.12], [-1.76, 5.44, 49.14], [-0.14, 5.3, 48.22], [-0.15, 2.39, 47.88], [-0.91, 3.96, 46.9], [1.32, 5.33, 46.86], [-0.92, 6.68, 46.86], [2.23, 3.84, 46.01], [-0.15, 5.37, 45.45], [2.97, 5.22, 44.6], [0.78, 3.88, 44.61], [2.98, 2.54, 44.62], [-0.15, 2.39, 43.77], [2.23, 3.9, 43.19], [1.51, 5.48, 42.36], [1.31, 2.41, 42.35], [-0.89, 3.75, 42.34], [-0.17, 5.33, 41.51], [-0.15, 2.43, 40.94], [0.57, 6.69, 40.09], [-1.63, 5.35, 40.1], [0.57, 4.01, 40.11], [2.26, 3.86, 39.26], [-0.17, 5.37, 38.69], [1.51, 2.55, 37.85], [3.7, 3.9, 37.83], [1.51, 5.22, 37.83], [-0.17, 2.42, 37.03], [2.22, 3.92, 36.43], [0.55, 3.81, 35.57], [3.15, 2.47, 35.56], [-1.81, 5.54, 35.6], [-0.19, 5.41, 34.58], [-0.2, 2.49, 34.25], [-0.89, 3.99, 33.35], [1.33, 5.48, 33.38], [-0.96, 6.83, 33.33], [1.94, 3.89, 32.72]], "relaxed_positions_A": [[-0.9, 7.06, 6.72], [4.5, 4.25, 7.03], [-0.9, 6.47, 9.06], [-2.7, 4.87, 9.36], [-0.9, 8.24, 12.08], [-2.7, 6.64, 12.38], [-0.9, 4.44, 14.45], [-2.7, 6.03, 14.74], [-0.9, 7.19, 17.34], [4.5, 4.38, 17.64], [-0.9, 6.58, 19.71], [-2.7, 4.99, 20.0], [-0.9, 8.24, 22.6], [-2.7, 6.64, 22.9], [-0.9, 4.44, 24.97], [-2.7, 6.03, 25.26], [-0.99, 7.15, 27.84], [4.51, 4.21, 28.38], [-0.87, 6.29, 30.26], [-2.7, 4.87, 30.37], [2.7, 2.65, 6.72], [0.9, 4.25, 7.03], [2.7, 2.06, 9.06], [-6.3, 4.87, 9.36], [2.7, 3.83, 12.08], [0.9, 2.24, 12.38], [-4.5, 4.44, 14.45], [0.9, 1.63, 14.74], [2.7, 2.78, 17.34], [0.9, 4.38, 17.64], [2.7, 2.17, 19.71], [0.9, 0.58, 20.0], [2.7, 3.83, 22.6], [0.9, 2.24, 22.9], [-4.5, 4.44, 24.97], [0.9, 1.63, 25.26], [2.82, 2.73, 27.85], [1.04, 4.34, 28.16], [2.7, 1.91, 30.31], [0.72, 0.63, 30.46], [2.7, 7.06, 6.72], [-6.3, 4.25, 7.03], [2.7, 6.47, 9.06], [0.9, 4.87, 9.36], [-4.5, 3.83, 12.08], [0.9, 6.64, 12.38], [2.7, 4.44, 14.45], [0.9, 6.03, 14.74], [-4.5, 2.78, 17.34], [-6.3, 4.38, 17.64], [2.7, 6.58, 19.71], [0.9, 4.99, 20.0], [-4.5, 3.83, 22.6], [0.9, 6.64, 22.9], [2.7, 4.44, 24.97], [0.9, 6.03, 25.26], [2.6, 7.08, 28.0], [-6.43, 4.37, 28.22], [2.5, 6.74, 30.29], [1.08, 4.94, 30.42], [-0.9, 2.65, 6.72], [-2.7, 4.25, 7.03], [-0.9, 2.06, 9.06], [4.51, 4.87, 9.36], [-0.9, 3.83, 12.08], [-2.7, 2.24, 12.38], [6.3, 4.44, 14.45], [4.5, 6.03, 14.74], [-0.9, 2.78, 17.34], [-2.7, 4.38, 17.64], [-0.9, 2.17, 19.71], [4.5, 4.99, 20.0], [-0.9, 3.83, 22.6], [-2.7, 2.24, 22.9], [6.3, 4.44, 24.97], [4.5, 6.03, 25.26], [-0.81, 2.68, 27.98], [-2.71, 4.26, 28.19], [-0.69, 2.42, 30.29], [4.57, 5.33, 31.92], [-2.51, 3.86, 49.23], [-4.27, 3.8, 49.07], [-1.66, 2.32, 49.07], [0.63, 1.05, 49.09], [-4.95, 5.32, 48.17], [2.24, 6.82, 47.82], [-5.72, 3.98, 46.84], [-3.49, 5.35, 46.8], [1.48, 2.29, 46.81], [-2.58, 3.86, 45.95], [-4.95, 5.39, 45.39], [-1.83, 5.24, 44.54], [-4.03, 3.9, 44.55], [-1.83, 2.56, 44.56], [2.25, 6.82, 43.71], [-2.58, 3.92, 43.14], [-3.3, 5.5, 42.31], [-3.5, 2.43, 42.3], [-5.7, 3.77, 42.29], [-4.98, 5.35, 41.46], [2.25, 6.86, 40.88], [2.97, 2.3, 40.04], [0.77, 0.96, 40.05], [-4.23, 4.03, 40.06], [-2.55, 3.88, 39.21], [-4.98, 5.39, 38.63], [-3.3, 2.58, 37.81], [-1.11, 3.91, 37.8], [-3.3, 5.26, 37.78], [2.22, 6.84, 36.99], [-2.55, 4.0, 36.38], [-4.2, 3.8, 35.51], [-1.65, 2.46, 35.56], [0.57, 1.11, 35.52], [-4.97, 5.39, 34.52], [2.26, 6.88, 34.21], [-5.6, 3.97, 33.33], [-3.46, 5.51, 33.34], [1.36, 2.31, 33.23], [-2.6, 4.05, 32.69], [-0.11, 8.27, 49.23], [5.34, 3.8, 49.07], [0.74, 6.73, 49.07], [3.04, 5.46, 49.09], [4.66, 5.32, 48.17], [-2.56, 6.82, 47.82], [3.89, 3.98, 46.84], [-1.08, 0.94, 46.8], [-3.33, 2.29, 46.81], [-0.18, 8.27, 45.95], [4.65, 5.39, 45.39], [0.57, 0.83, 44.54], [5.57, 3.9, 44.55], [0.57, 6.97, 44.56], [-2.55, 6.82, 43.71], [-0.18, 8.33, 43.14], [-0.9, 1.09, 42.31], [-1.1, 6.84, 42.3], [3.9, 3.77, 42.29], [4.62, 5.35, 41.46], [-2.55, 6.86, 40.88], [-1.83, 2.3, 40.04], [3.17, 5.37, 40.05], [5.37, 4.03, 40.06], [-0.15, 8.29, 39.21], [4.62, 5.39, 38.63], [-0.9, 6.99, 37.82], [-5.9, 3.92, 37.8], [-0.89, 0.84, 37.77], [-2.58, 6.84, 36.96], [-0.12, 8.35, 36.38], [5.37, 3.81, 35.55], [0.77, 6.86, 35.59], [3.0, 5.53, 35.56], [4.69, 5.38, 34.82], [-2.6, 6.95, 34.15], [3.76, 4.07, 33.21], [-1.16, 0.96, 33.3], [-3.27, 2.34, 33.14], [-0.06, 8.32, 32.67], [2.29, 3.86, 49.23], [0.53, 3.8, 49.07], [3.14, 2.32, 49.07], [-1.77, 5.46, 49.09], [-0.15, 5.32, 48.17], [-0.16, 2.41, 47.82], [-0.92, 3.98, 46.84], [1.32, 5.35, 46.8], [-0.92, 6.7, 46.81], [2.22, 3.86, 45.95], [-0.15, 5.39, 45.39], [2.97, 5.24, 44.54], [0.77, 3.9, 44.55], [2.97, 2.56, 44.56], [-0.15, 2.41, 43.71], [2.22, 3.92, 43.14], [1.5, 5.5, 42.31], [1.3, 2.43, 42.3], [-0.9, 3.77, 42.29], [-0.18, 5.35, 41.46], [-0.15, 2.45, 40.88], [0.57, 6.71, 40.04], [-1.63, 5.37, 40.05], [0.57, 4.03, 40.06], [2.25, 3.88, 39.21], [-0.18, 5.39, 38.63], [1.5, 2.57, 37.81], [3.7, 3.91, 37.79], [1.51, 5.24, 37.79], [-0.17, 2.43, 36.98], [2.22, 3.94, 36.37], [0.54, 3.83, 35.54], [3.14, 2.48, 35.52], [-1.8, 5.56, 35.56], [-0.19, 5.43, 34.53], [-0.21, 2.51, 34.2], [-0.9, 4.02, 33.31], [1.34, 5.49, 33.36], [-0.96, 6.86, 33.3], [1.94, 3.92, 32.65]], "largest_force_eV_per_A": 0.071}, "notes_on_the_results": {"warnings": ["The joined cell has rearranged, moving an atom of Ge in GeS by 1.4 Å, and another search could end elsewhere."]}, "run_times": ["structure search with the learned potential PET-MAD and D3 (200 atoms): 591 s on 16 vCPUs (AMD EPYC).", "r²SCAN+rVV10 potentials and edges of a bulk crystal in our DFT code, 2 runs (8 to 10 atoms): 5 to 6 s each on 16 vCPUs (AMD EPYC, Intel Xeon).", "HSE06 band edges of a bulk crystal in our DFT code, 2 runs (8 to 10 atoms): 6 to 7 s each on 16 vCPUs (AMD EPYC).", "r²SCAN+rVV10 relaxation of a slab in our DFT code, 3 runs (80 to 200 atoms): 64 to 773 s each on 16 vCPUs (AMD EPYC, Intel Xeon).", "r²SCAN+rVV10 single point of a slab in our DFT code (200 atoms): 292 s on 60 vCPUs (Intel Xeon).", "r²SCAN+rVV10 single point of a slab in our DFT code, 2 runs (80 to 120 atoms): 81 to 98 s each on 16 vCPUs (AMD EPYC)."]}